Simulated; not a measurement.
{"material": "amorphous Si₇₄Ta₁₉Al₇ oxynitride with 35% N", "family": "silicate, aluminate and oxynitride glasses", "design": {"Al": 7, "Mg": 0, "Sr": 0, "La": 0, "Y": 0, "Sc": 0, "Ta": 19, "Ti": 0, "nitrogen": 35}, "nominal_atomic_percent": {"Si": 26.88, "Ta": 6.9, "Al": 2.54, "O": 41.39, "N": 22.29}, "method": "One small cell of this glass, which a learned potential quenched from the melt. r²SCAN in the DFT code relaxed the atoms without spin, in a cell whose volume the potential had set, and HSE06 was run on the result. A gap lies between a cell's highest filled and lowest empty levels at Γ, so tail and defect states count. The formation energy is from the elements' crystals and O₂ and N₂ molecules, with no correction. The quench is many orders of magnitude faster than any real melt's, and the glass has no hydrogen or pores, so a deposited film may be denser or lighter. This composition may crystallise, unmix or lose nitrogen when it is really melted.", "check_against_measurements": "None of these values has been checked against measurements.", "atoms_in_the_cell": {"Al": 2, "N": 17, "O": 32, "Si": 21, "Ta": 5}, "shows_crystalline_order": false, "formation_energy_ev_per_atom": -2.198, "r2scan_gap_ev": 2.784, "hse06_gap_ev": 3.737, "relaxation": {"converged": true, "steps": 7, "energy_change_ev": -0.223, "largest_force_left_ev_per_angstrom": 0.061}, "structure_from_the_learned_potential": {"cubic_cell_side_angstrom": 10.131, "positions_angstrom": {"Al": [[4.679, 3.037, 5.506], [6.385, 8.688, 5.892]], "N": [[6.508, 0.924, 2.632], [1.154, 2.506, 0.109], [8.612, 5.635, 7.138], [6.608, 3.928, 2.529], [4.012, 2.486, 2.458], [4.42, 3.022, 9.552], [7.744, 9.814, 5.079], [1.335, 1.611, 2.888], [3.292, 1.926, 5.078], [7.244, 9.949, 10.1], [7.907, 5.369, 4.148], [9.668, 3.948, 2.0], [3.716, 7.888, 0.529], [5.197, 9.924, 5.195], [4.651, 6.679, 2.572], [1.314, 4.23, 8.438], [10.08, 9.242, 6.979]], "O": [[2.88, 9.744, 3.835], [3.466, 5.64, 8.482], [2.666, 9.721, 6.386], [2.052, 9.214, 8.815], [1.28, 1.399, 7.707], [6.98, 3.875, 8.722], [9.198, 5.048, 9.643], [6.075, 7.088, 5.213], [1.066, 6.778, 7.792], [4.734, 4.561, 4.657], [8.851, 2.642, 3.826], [2.784, 4.431, 0.731], [0.198, 5.301, 5.007], [3.321, 0.454, 0.458], [8.939, 7.817, 9.514], [9.279, 2.907, 8.097], [9.071, 1.262, 1.592], [0.221, 9.638, 4.257], [5.083, 3.413, 7.069], [9.007, 7.543, 5.577], [1.455, 8.904, 2.031], [5.999, 2.236, 4.555], [6.269, 1.37, 8.19], [6.595, 7.39, 0.595], [8.303, 8.939, 1.909], [2.509, 5.296, 6.101], [6.957, 8.862, 7.588], [1.233, 6.271, 1.173], [4.771, 9.447, 8.758], [5.155, 5.515, 0.182], [2.099, 4.014, 3.78], [2.133, 6.658, 3.844]], "Si": [[9.293, 9.242, 5.396], [7.824, 8.39, 0.438], [6.486, 0.588, 4.378], [8.871, 5.848, 5.434], [9.878, 2.306, 2.553], [3.449, 9.237, 9.66], [5.734, 2.877, 8.402], [2.688, 2.509, 3.621], [5.746, 2.511, 2.821], [0.729, 2.662, 8.531], [3.945, 4.692, 9.705], [2.082, 5.459, 7.652], [8.226, 4.045, 3.096], [5.093, 6.928, 0.951], [1.473, 9.933, 7.457], [8.48, 4.341, 8.331], [1.767, 5.308, 4.672], [7.726, 0.352, 1.57], [6.321, 9.951, 8.656], [1.404, 10.023, 3.217], [3.566, 0.235, 5.194]], "Ta": [[5.841, 5.767, 3.871], [0.649, 4.539, 0.467], [3.073, 2.286, 0.682], [9.481, 7.467, 7.746], [2.494, 7.313, 2.068]]}}, "structure_relaxed_by_dft": {"cubic_cell_side_angstrom": 10.131, "positions_angstrom": {"Al": [[4.656, 3.031, 5.519], [6.375, 8.67, 5.889]], "N": [[6.517, 0.931, 2.626], [1.164, 2.56, 0.16], [8.623, 5.615, 7.125], [6.565, 3.955, 2.533], [3.98, 2.481, 2.462], [4.488, 3.077, 9.543], [7.726, 9.794, 5.058], [1.279, 1.594, 2.94], [3.262, 1.918, 5.097], [7.204, 9.901, 10.112], [7.877, 5.393, 4.124], [9.666, 3.98, 1.968], [3.765, 7.944, 0.577], [5.182, 9.918, 5.217], [4.607, 6.633, 2.575], [1.329, 4.191, 8.41], [10.067, 9.206, 6.989]], "O": [[2.867, 9.721, 3.829], [3.476, 5.67, 8.434], [2.639, 9.718, 6.387], [2.071, 9.158, 8.812], [1.281, 1.355, 7.775], [7.021, 3.886, 8.732], [9.239, 5.104, 9.616], [6.066, 7.084, 5.184], [1.08, 6.75, 7.85], [4.684, 4.561, 4.671], [8.821, 2.666, 3.785], [2.809, 4.451, 0.656], [0.174, 5.324, 5.002], [3.365, 0.523, 0.334], [8.932, 7.802, 9.536], [9.279, 2.877, 8.164], [9.039, 1.316, 1.538], [0.211, 9.58, 4.271], [5.14, 3.399, 7.065], [8.979, 7.532, 5.649], [1.431, 8.923, 2.022], [5.956, 2.221, 4.537], [6.3, 1.356, 8.192], [6.669, 7.358, 0.787], [8.359, 8.985, 1.907], [2.488, 5.284, 6.088], [6.955, 8.847, 7.578], [1.293, 6.309, 1.155], [4.775, 9.433, 8.704], [5.188, 5.578, 0.129], [2.058, 4.001, 3.77], [2.127, 6.636, 3.825]], "Si": [[9.264, 9.22, 5.416], [7.846, 8.382, 0.473], [6.465, 0.576, 4.37], [8.84, 5.856, 5.414], [9.858, 2.333, 2.516], [3.479, 9.237, 9.639], [5.791, 2.873, 8.4], [2.653, 2.494, 3.634], [5.731, 2.516, 2.816], [0.737, 2.644, 8.573], [3.983, 4.743, 9.666], [2.082, 5.423, 7.641], [8.199, 4.069, 3.073], [5.122, 6.942, 0.987], [1.462, 9.898, 7.48], [8.525, 4.337, 8.337], [1.739, 5.307, 4.661], [7.726, 0.362, 1.55], [6.334, 9.933, 8.642], [1.38, 10.009, 3.243], [3.55, 0.22, 5.198]], "Ta": [[5.802, 5.745, 3.873], [0.674, 4.579, 0.453], [3.119, 2.337, 0.648], [9.488, 7.404, 7.774], [2.516, 7.356, 2.095]]}}, "run_times": ["a learned potential's quench at 7 K/ps in LAMMPS, 4 melts to a run, 4 runs (397 to 402 atoms): 4,023 to 4,203 s each on 4 vCPUs (AMD EPYC).", "a learned potential's quench of 6 small cells in LAMMPS (80 atoms): 396 s on 4 vCPUs (AMD EPYC).", "r²SCAN relaxation, 6 runs (77 to 80 atoms): 32 to 73 s each on 16 vCPUs (Intel Xeon).", "r²SCAN single point, 6 runs (77 to 80 atoms): 6 to 13 s each on 16 vCPUs (AMD EPYC, Intel Xeon).", "HSE06 single point, 6 runs (77 to 80 atoms): 14 to 45 s each on 16 vCPUs (AMD EPYC, Intel Xeon)."]}